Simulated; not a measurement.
{"formula": "Ra2SbCl", "space_group": "R-3m", "property": "band gap", "method": {"name": "HSE06, without phonons or spin–orbit coupling, but for the values that name the coupling", "program": "dft", "known_error": "In our tests on 150 semiconductors to which it gave 1 to 4 eV, HSE06 missed the measured gap by 0.3 eV on average, and was up to about 1 eV too narrow in ionic ones."}, "notes": ["The change that spin–orbit coupling makes to the gap is from HSE06 made self-consistent with it.", "In our tests on 16 gaps under 4 eV, HSE06 with the coupling was 0.2 eV narrower than measured on average, and it can be 1 eV narrower in an ionic crystal.", "Coordinates of k are in the reciprocal axes of the conventional cell.", "The remaining notes are on the crystal's structure and ground state.", "Nearly all the compounds of Ra from which the hull is built are copies of like elements' compounds, so a missing competing phase is likelier than usual."], "structure": {"cell": {"a": 5.156, "c": 22.005}, "sites": [["Ra", "6c", 0, 0, 0.2493], ["Sb", "3a", 0, 0, 0], ["Cl", "3b", 0, 0, 0.5]], "relaxed_in": "r²SCAN+rVV10", "starting_structure": "a guess, made by putting other elements into a structure that a learned potential had relaxed, and scaling its cell"}, "values": {"band_gap_eV": 1.58, "gap_type": "indirect", "valence_top_at": "Γ", "conduction_bottom_at": "zone-boundary point k = (0, 0.5, 1)", "least_direct_gap_eV": 1.62, "least_direct_gap_at": "zone-boundary point k = (0, 0.5, 1)", "band_gap_with_spin_orbit_eV": 1.38, "least_direct_gap_with_spin_orbit_eV": 1.52}, "ground_state": {"method": "r²SCAN+rVV10", "program": "dft", "energy_above_hull_meV_per_atom": 39, "band_gap_eV": 1.24, "band_gap_with_spin_orbit_eV": 1.07, "magnetic_order": "none"}, "run_times": {"this_property": ["HSE06 single point with band energies, 2 runs (4 atoms): 8 s (25 k-points, bands at 1 k-point) and 27 s (108 k-points, bands at 3 k-points) on 16 vCPUs (Intel Xeon).", "HSE06+SOC single point with band energies (4 atoms, 25 k-points, bands at 1 k-point): 1.9 min on 32 vCPUs (Intel Xeon).", "Together these used 70 vCPU-minutes."]}}